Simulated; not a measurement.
{"formula": "Ba8Sc", "space_group": "I4/mmm", "property": "orbital make-up of the electronic states", "method": {"name": "r²SCAN, with Löwdin's projections of the states", "program": "our DFT code", "known_error": "In our tests on 61 crystals, our DFT code and VASP agreed within 0.05 eV on a centre and 1 point on a share nine times in ten, but another choice of orbitals often changes a share by 10 to 60% of itself, and typically moves a centre by 0.1 eV, or by 0.3 for an early metal's d and 0.7 for a metal's p."}, "notes": ["Our DFT code projects the states on free atoms' orbitals, made orthogonal by Löwdin's method, and our own script averages over energy, so counts and shares are approximate.", "A shell's centre is the mean energy of the middle 80% of its filled states, over all its element's atoms, and its marks are the means around their 10% and 90% points. Its count includes its share of the bonds, so a formally empty shell has one too.", "Energies are from the Fermi level, and states are counted down to −17 eV. A shell may have gaps between its marks, so its centre is a mean and needn't be a level. Weight in a distant band can pull a mark far out, and the centre too.", "Densities of states are of both spins, and are converged to about 5%, except beside narrow peaks and in dips. Those at the Fermi level are averaged over about 0.1 eV, so beside a steep edge they take in its tail.", "The rest of the states lies in shells that aren't named, such as most elements' outer s, or in no orbital, as between the atoms. Most metals' empty p shells aren't projected on, so their neighbours' counts and shares take in part of that weight.", "The empty d shell of Ba is projected on for the shares, and not for the counts.", "The d shells of Ba and Sc are wide enough to take in part of the neighbours' states, so their weight in the filled states and at the Fermi level can be too high.", "These states are calculated without spin–orbit coupling, which would split Ba 5p.", "The remaining notes are on the crystal's structure and ground state.", "A non-collinear magnetic order, of which none was calculated, may be lower.", "r²SCAN can give a metal moments that are too large, or that the real one lacks, and can choose the wrong order."], "caution": "The crystal's structure or ground state is in some doubt; see the notes after the results.", "values": {"filled_shells": {"Ba 5p": {"electrons_per_atom": 6.0, "centre_eV": -14.58, "lower_mark_eV": -14.8, "upper_mark_eV": -14.4}, "Sc 3d": {"electrons_per_atom": 1.6, "centre_eV": -0.6, "lower_mark_eV": -1.0, "upper_mark_eV": -0.2}}, "states_at_the_fermi_level_per_eV_per_atom": 1.01, "mean_states_per_eV_per_atom_in_ranges_from_the_fermi_level": {"−1.5 to 0 eV": 1.17, "−0.3 to 0 eV": 1.18, "0 to 0.3 eV": 1.07, "0 to 1.5 eV": 2.18}, "shares_at_the_fermi_level_percent": {"Ba 5d": 75, "Sc 3d": 10, "the rest": 15}, "states_at_the_fermi_level_per_eV_per_atom_of_its_element": {"Ba 5d": 0.86, "Sc 3d": 0.93}}, "structure": {"cell": {"a": 14.971, "c": 4.782}, "sites": [["Ba", "8h", 0.3468, 0.3468, 0], ["Ba", "8i", 0.3295, 0, 0], ["Sc", "2a", 0, 0, 0]], "relaxed_in": "r²SCAN", "starting_structure": "a guess, made by putting other elements into a known structure and scaling its cell"}, "ground_state": {"method": "r²SCAN", "program": "our DFT code", "energy_above_hull_meV_per_atom": 125, "magnetic_order": "antiferromagnetic", "kind_of_order_is_decided_in_this_method": false}, "notes_on_the_results": {"notes": ["Within 1.5 eV of the Fermi level the density of states, per eV and atom and averaged over about 0.1 eV, is highest (3.08) at +0.65 eV. Within 1.5 eV of the Fermi level it is lowest (0.42) at the lower end of that range.", "The remaining notes are on the crystal's structure and ground state.", "The crystal's relaxation moved far from the starting structure.", "Started from a learned potential's guess instead, DFT relaxes the crystal into another form, with space group C2/m and 59.85 Å³ per atom, which is 35 meV per atom lower, and which the energy above the hull doesn't count."]}, "run_times": {"this_property": ["Our DFT code, r²SCAN single point with density of states, 2 runs (18 atoms, 72 k-points, 350-point k-mesh for the density of states, spin-polarised): 7.7 to 8.4 min each on 16 vCPUs (AMD EPYC).", "Our DFT code, r²SCAN single point with density of states, 2 runs (18 atoms, 176 k-points, 350-point k-mesh for the density of states, spin-polarised): 7.7 to 7.8 min each on 32 vCPUs (AMD EPYC).", "Our DFT code, r²SCAN single point with density of states, with its SCF unconverged, 2 runs (18 atoms, 176 k-points, 350-point k-mesh for the density of states, spin-polarised): 7.2 min each on 16 vCPUs (AMD EPYC).", "Together these used 16 vCPU-hours.", "Of these, the runs added for the analysis of the shells (methods run: r²SCAN) used 8.3 vCPU-hours.", "Of these, the runs added for the analysis of the Fermi level (methods run: r²SCAN) used 8.0 vCPU-hours.", "A calculation may also rest on runs that weren't added for it."]}}